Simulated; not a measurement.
{"material": "amorphous Al₆₂Si₃₈ oxynitride with 31% N", "family": "silicate, aluminate and oxynitride glasses", "design": {"Al": 62, "Mg": 0, "Sr": 0, "La": 0, "Y": 0, "Sc": 0, "Ta": 0, "Ti": 0, "nitrogen": 31}, "nominal_atomic_percent": {"Al": 25.17, "Si": 15.43, "O": 40.99, "N": 18.41}, "method": "One small cell of this glass, which a learned potential quenched from the melt. r²SCAN in the DFT code relaxed the atoms without spin, in a cell whose volume the potential had set, and HSE06 was run on the result. A gap lies between a cell's highest filled and lowest empty levels at Γ, so tail and defect states count. The formation energy is from the elements' crystals and O₂ and N₂ molecules, with no correction. The quench is many orders of magnitude faster than any real melt's, and the glass has no hydrogen or pores, so a deposited film may be denser or lighter. This composition may crystallise, unmix or lose nitrogen when it is really melted.", "check_against_measurements": "None of these values has been checked against measurements.", "atoms_in_the_cell": {"Al": 21, "N": 15, "O": 33, "Si": 12}, "shows_crystalline_order": false, "formation_energy_ev_per_atom": -2.404, "r2scan_gap_ev": 3.216, "hse06_gap_ev": 4.098, "relaxation": {"converged": true, "steps": 7, "energy_change_ev": -0.098, "largest_force_left_ev_per_angstrom": 0.011}, "structure_from_the_learned_potential": {"cubic_cell_side_angstrom": 9.84, "positions_angstrom": {"Al": [[1.503, 7.671, 4.214], [8.995, 8.724, 4.357], [9.173, 6.518, 9.19], [8.925, 6.182, 2.423], [6.46, 1.312, 0.921], [3.697, 6.404, 9.149], [1.905, 3.955, 0.156], [0.271, 5.484, 6.445], [3.652, 9.443, 6.056], [8.305, 3.883, 0.507], [7.025, 3.021, 3.272], [4.963, 2.144, 6.174], [9.825, 2.96, 5.476], [4.082, 7.309, 3.418], [4.732, 0.497, 3.313], [1.821, 9.259, 9.4], [0.107, 2.89, 2.665], [9.644, 1.609, 9.766], [6.132, 5.634, 1.37], [2.007, 7.287, 7.248], [1.481, 0.159, 2.383]], "N": [[3.369, 5.833, 7.38], [6.258, 5.748, 6.918], [7.937, 5.19, 9.233], [8.731, 4.419, 5.99], [1.891, 8.645, 1.27], [5.297, 1.794, 9.42], [7.173, 9.434, 0.805], [7.855, 2.166, 9.772], [7.835, 7.609, 8.576], [6.279, 4.076, 4.583], [5.395, 6.244, 9.632], [6.532, 2.789, 6.957], [7.293, 6.832, 2.097], [9.781, 9.78, 8.772], [3.033, 3.399, 8.663]], "O": [[5.178, 8.65, 2.706], [0.148, 6.664, 0.994], [3.923, 3.566, 3.539], [1.4, 4.097, 6.477], [4.705, 0.781, 5.03], [5.987, 1.598, 2.63], [3.176, 8.488, 4.479], [0.221, 1.542, 6.46], [6.799, 3.98, 1.73], [0.274, 3.346, 9.68], [4.577, 8.046, 6.656], [1.981, 3.386, 1.814], [1.351, 6.728, 5.683], [7.581, 9.152, 3.508], [3.927, 1.087, 7.265], [2.344, 6.684, 2.9], [0.317, 1.352, 1.676], [0.593, 6.372, 7.991], [8.642, 2.536, 3.843], [3.92, 3.527, 6.057], [0.77, 9.34, 3.845], [1.296, 2.817, 4.069], [4.405, 6.102, 4.89], [2.445, 5.75, 0.459], [3.029, 1.151, 2.863], [2.747, 7.886, 8.781], [1.818, 9.17, 6.839], [2.571, 0.965, 9.541], [9.269, 4.435, 2.082], [4.848, 5.771, 2.641], [9.121, 8.939, 6.08], [9.597, 7.094, 3.757], [7.177, 0.38, 8.004]], "Si": [[4.891, 4.774, 3.983], [4.75, 6.446, 6.504], [6.904, 8.457, 2.197], [6.757, 6.23, 8.571], [2.644, 2.755, 3.119], [7.044, 4.296, 6.171], [3.728, 1.808, 8.78], [1.74, 6.995, 1.377], [2.909, 4.149, 7.134], [7.89, 9.185, 9.062], [6.726, 1.929, 8.406], [0.24, 0.032, 6.964]]}}, "structure_relaxed_by_dft": {"cubic_cell_side_angstrom": 9.84, "positions_angstrom": {"Al": [[1.49, 7.68, 4.227], [8.976, 8.732, 4.363], [9.154, 6.505, 9.201], [8.905, 6.163, 2.446], [6.465, 1.301, 0.925], [3.703, 6.419, 9.145], [1.919, 3.951, 0.147], [0.259, 5.492, 6.452], [3.666, 9.463, 6.072], [8.301, 3.867, 0.491], [7.017, 3.015, 3.271], [4.981, 2.166, 6.161], [9.83, 2.967, 5.512], [4.082, 7.311, 3.414], [4.741, 0.482, 3.316], [1.824, 9.267, 9.41], [0.093, 2.884, 2.67], [9.667, 1.61, 9.744], [6.138, 5.625, 1.346], [2.004, 7.287, 7.254], [1.463, 0.158, 2.392]], "N": [[3.363, 5.848, 7.373], [6.255, 5.741, 6.924], [7.92, 5.177, 9.236], [8.729, 4.422, 5.987], [1.87, 8.649, 1.278], [5.311, 1.789, 9.424], [7.165, 9.424, 0.796], [7.87, 2.148, 9.771], [7.83, 7.598, 8.576], [6.275, 4.059, 4.591], [5.394, 6.246, 9.624], [6.531, 2.801, 6.974], [7.29, 6.823, 2.082], [9.802, 9.776, 8.765], [3.048, 3.4, 8.65]], "O": [[5.179, 8.644, 2.703], [0.142, 6.644, 1.013], [3.923, 3.579, 3.528], [1.4, 4.105, 6.472], [4.716, 0.787, 5.028], [5.986, 1.583, 2.636], [3.182, 8.494, 4.468], [0.239, 1.545, 6.475], [6.785, 3.963, 1.731], [0.294, 3.347, 9.663], [4.588, 8.056, 6.658], [1.987, 3.387, 1.807], [1.355, 6.729, 5.689], [7.578, 9.151, 3.493], [3.94, 1.112, 7.26], [2.329, 6.696, 2.906], [0.315, 1.352, 1.678], [0.581, 6.38, 7.993], [8.632, 2.516, 3.836], [3.917, 3.538, 6.047], [0.762, 9.342, 3.855], [1.29, 2.818, 4.064], [4.416, 6.11, 4.893], [2.447, 5.769, 0.454], [3.026, 1.159, 2.865], [2.739, 7.9, 8.772], [1.838, 9.176, 6.811], [2.58, 0.971, 9.536], [9.245, 4.414, 2.081], [4.851, 5.775, 2.646], [9.135, 8.923, 6.083], [9.583, 7.097, 3.77], [7.18, 0.38, 7.989]], "Si": [[4.9, 4.781, 3.992], [4.756, 6.456, 6.512], [6.915, 8.447, 2.183], [6.754, 6.222, 8.574], [2.643, 2.766, 3.126], [7.038, 4.294, 6.183], [3.743, 1.81, 8.785], [1.723, 6.996, 1.382], [2.912, 4.161, 7.132], [7.854, 9.172, 9.052], [6.741, 1.924, 8.413], [0.255, 0.026, 6.965]]}}, "run_times": ["a learned potential's quench at 7 K/ps in LAMMPS, 4 melts to a run, 4 runs (399 atoms): 3,775 to 6,707 s each on 4 vCPUs (AMD EPYC).", "a learned potential's quench of 6 small cells in LAMMPS (81 atoms): 365 s on 4 vCPUs (AMD EPYC).", "r²SCAN relaxation, 6 runs (79 to 81 atoms): 22 to 42 s each on 16 vCPUs (Intel Xeon).", "r²SCAN single point, 6 runs (79 to 81 atoms): 8 to 13 s each on 16 vCPUs (Intel Xeon).", "HSE06 single point, 6 runs (79 to 81 atoms): 20 to 28 s each on 16 vCPUs (Intel Xeon)."]}